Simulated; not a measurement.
{"material": "P4/nmm CuMnAs(001) on F-43m CdS(100)", "family": "metals on semiconductors and insulators", "design": {"substrate": "CdS F-43m", "film": "CuMnAs", "fit": 1}, "method": "One abrupt interface between two stoichiometric slabs in vacuum, at 0 K, with the film strained to the substrate. Indices are on the axes of each space group's standard setting. Each crystal was relaxed beforehand in r²SCAN+rVV10 in VASP. The learned potential PET-MAD ranked its faces and endings, and with D3 chose the arrangement, and but for magnetic metals and some other magnets set the film's thinning and inner displacements and each slab's far face, which DFT holds as they are. r²SCAN+rVV10 in our DFT code (PAW, 480 eV, dipole correction) relaxed up to 6 Å on each side of the interface, and the same atoms of each slab alone, for up to three pairs of endings. The values are those of the pair with the highest work of separation less the cost of its two cuts, which is the potential's less what the bare slabs gain in DFT. Band edges are those of the unstrained bulk crystals in HSE06, plus any spin–orbit shift from r²SCAN in VASP, lined up by the atoms' potentials in each slab's middle, and followed to the interface along any field there.", "check_against_measurements": {"summary": "The barriers were compared with published measurements on 249 pairs, whatever face was measured and with a pair's two barriers related by its measured gap, and were 0.45 eV off for electrons and 0.53 for holes (root mean square), with the largest misses on wide gaps. Their differences between two substrates under one metal beat predicting none, though for electrons only narrowly without the gaps of over 5 eV, but those between two metals on one substrate didn't: they were 0.44 eV off against 0.38, though 70% of those measured at 0.2 eV or more had the right sign. The works were compared with those of 62 pairs, mostly from liquid drops on ceramics or glass and then raised by 28% (the median by which the solid metals' calculated surface energies exceed their liquids' measured surface tensions), and were 0.76 J/m² too high on average, most of all on nitrides, SiC and diamond, and their differences were worse than predicting none (1.04 against 0.54 J/m²). The dipole is unchecked. Where two metals' barriers were calculated to differ by 0.65 eV or more, the measured difference was typically a third of that, so a ranking of metals is the calculation's, and may not hold in real contacts. The 25 electron barriers that were calculated at 0.6 eV or less, with 1.5 eV or more for holes, were 0.5 eV too low on average. About a fifth of the library was added after this comparison: most of its magnets, ordered alloys and semimetals, every crystal of over 24 atoms, and those with Pr, Nd or a noble gas. Eleven electron barriers with those metals, seven of them Cr's, were then 0.77 eV off, or 0.43 without Cr on BN, which was 2.2 eV too low. Three more were stopped unfinished.", "properties": {"electron barrier": {"bar": "missed, with an error in a change of substrate of 0.63 eV, against a bar of 0.40 and 1.31 for predicting no change", "least_change_taken_as_resolved": "0.65 eV"}, "hole barrier": {"bar": "missed, with an error in a change of substrate of 0.80 eV, against a bar of 0.40 and 1.71 for predicting no change", "least_change_taken_as_resolved": "0.8 eV"}}, "failed": {"a barrier's change between two metals on one substrate": "an error of 0.44 eV, against a bar of 0.40 and 0.38 for predicting no change", "work of separation": "an error in a change of 1.04 J/m², against a bar of 0.45 and 0.54 for predicting no change"}}, "known_limit": "Against measurements of liquid metals on crystals with a gap, this method's works of separation did worse than predicting no change. They are those of ideal, clean faces, and can be many times the measured ones, above all on diamond, SiC and nitrides. Our DFT code often warns that a k-mesh, which is shifted off Γ, lacks the crystal's symmetry. For 107 bulk crystals with that warning, the HSE06 gaps were within 0.1 eV of VASP's. Its effect on the slabs is untested.", "warnings": ["r²SCAN often makes a magnetic metal's moments too large, as it may CuMnAs's.", "Nothing tests how far the two crystals would react in time, or whether this interface could be grown. Other faces, endings or oxygen contents can give very different values."], "caution": "Some of these results are doubtful; see the notes after them.", "substrate": {"formula": "CdS", "space_group": "F-43m", "lattice_lengths_A": [5.862, 5.862, 5.862], "face": "(100)", "cells_in_the_ending": 2, "outer_planes_before_relaxing": "S, Cd₂ at 1.5 Å, S₂ at 2.9 Å", "on_the_relaxed_bare_face": "each element's outermost atom lies at a depth of 0.0 Å for S and 1.7 Å for Cd", "hse06_gap_eV": 2.11, "r2scan_rvv10_gap_without_spin_orbit_coupling_eV": 1.5, "spin_orbit_coupling_included": true, "bare_ionisation_energy_eV": 7.82, "bare_electron_affinity_eV": 5.71}, "film": {"formula": "CuMnAs", "space_group": "P4/nmm", "lattice_lengths_A": [3.777, 3.777, 6.269], "face": "(001)", "cells_in_the_ending": 1, "outer_planes_before_relaxing": "Cu₂, As at 1.7 Å, Mn at 2.1 Å", "on_the_relaxed_bare_face": "each element's outermost atom lies at a depth of 0.0 Å for Cu, 1.6 Å for As and 2.0 Å for Mn", "space_group_note": "The group is that without the spins. The cell was relaxed in a magnetic order of lower symmetry.", "note": "The lattice lengths are the unstrained crystal's, and the bare levels the strained film's.", "bare_work_function_eV": 4.84}, "fit": "5 cells of CuMnAs(001) on 4 of CdS(100), with [2-10] along [01-1], in 68.7 Å² and 124 atoms; the film is strained by −1.8% and −1.8% in the plane and +2.0% along its normal", "values": {"electron_barrier_eV": 0.87, "hole_barrier_eV": 1.24, "work_of_separation_J_per_m2": 2.17, "shortest_distance_across_A": 2.32, "interface_dipole_eV": -1.75}, "standard_errors": {}, "definitions": {"electron_barrier_eV": "The substrate's conduction edge less the Fermi level.", "hole_barrier_eV": "The Fermi level less the substrate's valence edge.", "work_of_separation_J_per_m2": "The energy to part the interface into two relaxed slabs, with the film still strained.", "shortest_distance_across_A": "The shortest distance between an atom of the substrate and one of the film.", "interface_dipole_eV": "How far joining raises the film's levels against the substrate's, from where a common vacuum level puts them."}, "search": ["the learned potential PET-MAD, with D3's dispersion, relaxed 32 placings of 4 pairs of endings, and has a work of separation of 2.22 J/m² for this one", "CdS(100) is made neutral by a partly filled outer plane, and ends, before relaxing and in 2 cells of its face, in S, Cd₂ at 1.5 Å, S₂ at 2.9 Å", "CuMnAs ends, before relaxing and in one cell of its face, in Cu₂, As at 1.7 Å, Mn at 2.1 Å", "the potential has no spin, and was given Ti in place of Mn", "in the search, magnetic CuMnAs kept its bulk's structure throughout"], "other_endings": ["in the same DFT with CdS ending in Cd, S₂ at 1.5 Å, Cd₂ at 2.9 Å, which ranks 0.52 J/m² behind: electron barrier −0.05 eV, hole barrier 2.16 eV, dipole +0.79 eV and work of separation 1.35 J/m², with a bare ionisation energy of 6.21 eV for CdS and Cu–S nearest across (its joined cell's furthest atom, of Cd, moved 1.50 Å; less sure, for charge in r²SCAN's own bands, a negative barrier, a rearranged joined cell and a rearranged bare slab)", "in the same DFT with CuMnAs ending in As, Mn at 0.5 Å, Mn at 2.5 Å, As at 3.0 Å, which ranks 1.62 J/m² behind: electron barrier 0.64 eV, hole barrier 1.47 eV, dipole −1.02 eV and work of separation 0.61 J/m², with a bare work function of 5.33 eV for CuMnAs and Mn–S nearest across (its joined cell's furthest atom, of S, moved 1.84 Å; less sure, for a rearranged joined cell)"], "bonding": "shortest distance across 2.32 Å (Cu–S, the film's atom first); contacts within 1.17 times their covalent radii and 0.7 Å of both atoms' shortest: Cu–S 11.6 per nm² at 2.32–2.39 Å, Cu–Cd 13.1 per nm² at 2.65–3.00 Å", "magnetism": ["bulk CuMnAs is antiferromagnetic, with 4.0 µB on Mn, which came lowest from 8 collinear starts in VASP's r²SCAN before it was relaxed, by 18 meV for each magnetic atom; longer and non-collinear orders weren't tried, and the real crystal's may differ", "in our DFT code's spheres, which differ from VASP's, its magnetic atoms nearest the interface have 3.9 to 4.0 µB on Mn, against 3.8 µB on Mn at the bare face; inside the slab they have 3.8 to 3.9 µB on Mn", "CuMnAs's cells are counted as magnetic ones, and its slab's moments needn't cancel", "with spins started as in the bulk, the joined cell has 0.6 µB, and its parts 2.0"], "moments_of_the_structures_atoms_bohr_magnetons": [-0.0, 0.0, 0.0, 0.0, -0.0, -0.0, -0.0, -0.0, -0.0, -0.0, -0.0, -0.0, -0.0, -0.0, -0.0, -0.0, -0.0, -0.0, 0.0, 0.0, 0.0, 0.0, 0.0, 0.0, 0.0, -0.0, -0.0, -0.0, -0.0, 0.0, -0.0, 0.03, -0.0, 0.0, 0.0, 0.0, 0.0, -0.0, -0.0, -0.0, -0.0, -0.0, -0.0, -0.0, -0.0, -0.0, -0.0, -0.0, -0.0, 0.0, -0.0, -0.0, 0.0, -0.0, -0.0, 0.0, 0.0, -0.0, -0.0, -0.0, -0.0, -0.0, 0.0, -0.03, -0.08, 4.0, -3.88, 0.05, 0.01, 0.01, 0.01, 3.89, -3.86, 0.0, -0.0, -0.02, -0.08, 4.0, -3.88, 0.05, 0.01, 0.01, 0.01, 3.77, -3.86, 0.0, -0.01, -0.01, -0.08, 4.0, -3.88, 0.04, 0.01, 0.01, -0.0, 3.91, -3.96, 0.01, -0.02, -0.02, -0.08, 4.0, -3.88, 0.04, 0.01, 0.01, 0.01, 3.91, -3.87, 0.0, -0.01, -0.0, -0.08, 4.0, -3.88, 0.05, 0.01, 0.01, 0.01, 3.89, -3.86, 0.01, -0.02, -0.01], "structure": {"cell_A": [[0.0, 8.29, 0.0], [-8.29, 0.0, 0.0], [0.0, 0.0, 50.4]], "symbols": "S Cd Cd S S Cd Cd S S Cd Cd S S Cd Cd S S Cd Cd S S Cd Cd S S Cd Cd S S Cd Cd S S Cd Cd S S Cd Cd S S Cd Cd S S Cd Cd S S Cd Cd S S Cd Cd S S Cd Cd S S Cd Cd S As Mn Mn As Cu Cu As Mn Mn As Cu Cu As Mn Mn As Cu Cu As Mn Mn As Cu Cu As Mn Mn As Cu Cu As Mn Mn As Cu Cu As Mn Mn As Cu Cu As Mn Mn As Cu Cu As Mn Mn As Cu Cu As Mn Mn As Cu Cu", "substrate_atoms": 64, "positions_from_the_learned_potential_A": [[-6.32, 4.14, 7.44], [-6.19, 2.54, 9.2], [-2.04, 1.6, 9.19], [-8.28, 2.07, 10.6], [-8.27, 6.22, 10.6], [-8.27, 8.29, 12.08], [-0.02, 4.15, 12.07], [-6.22, 4.15, 13.53], [-2.07, 4.15, 13.53], [-2.07, 6.22, 15.0], [-2.07, 2.07, 15.0], [-0.0, 2.07, 16.46], [-0.0, 6.22, 16.46], [-4.15, 4.15, 17.93], [0.0, 4.15, 17.93], [-6.22, 4.15, 19.39], [-2.07, 4.15, 19.39], [-6.22, 2.07, 20.86], [-2.07, 2.07, 20.86], [-0.0, 2.07, 22.32], [-0.0, 6.22, 22.32], [-4.15, 4.15, 23.79], [0.0, 4.15, 23.79], [-6.22, 4.15, 25.26], [-2.07, 4.15, 25.26], [-1.99, 6.17, 26.73], [-2.15, 2.11, 26.72], [-0.03, 1.92, 28.13], [-8.23, 6.05, 28.23], [-0.62, 8.15, 29.53], [-7.7, 3.84, 29.65], [-2.08, 4.19, 30.34], [-2.17, 8.28, 7.44], [-2.05, 6.68, 9.2], [-6.19, 5.75, 9.19], [-4.14, 6.21, 10.6], [-4.13, 2.08, 10.6], [-4.13, 4.14, 12.08], [-4.17, 0.0, 12.07], [-2.07, 0.0, 13.53], [-6.22, 0.0, 13.53], [-6.22, 2.07, 15.0], [-6.22, 6.22, 15.0], [-4.15, 6.22, 16.46], [-4.15, 2.07, 16.46], [0.0, 0.0, 17.93], [-4.15, 0.0, 17.93], [-2.07, 0.0, 19.39], [-6.22, 0.0, 19.39], [-2.07, 6.22, 20.86], [-6.22, 6.22, 20.86], [-4.15, 6.22, 22.32], [-4.15, 2.07, 22.32], [0.0, 0.0, 23.79], [-4.15, 0.0, 23.79], [-2.07, 0.0, 25.26], [-6.22, 0.0, 25.26], [-6.2, 2.03, 26.71], [-6.24, 6.25, 26.71], [-4.12, 6.36, 28.13], [-4.2, 2.23, 28.22], [-4.75, 4.42, 29.61], [-3.53, 0.12, 29.55], [-6.22, 0.06, 30.53], [-7.87, 3.38, 42.96], [-5.38, 2.55, 42.47], [-7.87, 3.38, 40.42], [-5.38, 2.55, 39.94], [-6.21, 4.2, 38.25], [-7.04, 1.72, 38.25], [-7.87, 3.38, 36.56], [-5.38, 2.55, 36.08], [-7.87, 3.38, 34.03], [-5.38, 2.55, 33.54], [-6.21, 4.2, 31.85], [-7.04, 1.72, 31.85], [-4.55, 5.03, 42.96], [-2.06, 4.2, 42.47], [-4.55, 5.03, 40.42], [-2.06, 4.2, 39.94], [-2.89, 5.86, 38.25], [-3.72, 3.38, 38.25], [-4.55, 5.03, 36.56], [-2.06, 4.2, 36.08], [-4.55, 5.03, 34.03], [-2.06, 4.2, 33.54], [-2.89, 5.86, 31.85], [-3.72, 3.38, 31.85], [-6.21, 0.06, 42.96], [-3.72, 7.52, 42.47], [-6.21, 0.06, 40.42], [-3.72, 7.52, 39.94], [-4.55, 0.89, 38.25], [-5.38, 6.69, 38.25], [-6.21, 0.06, 36.56], [-3.72, 7.52, 36.08], [-6.21, 0.06, 34.03], [-3.72, 7.52, 33.54], [-4.55, 0.89, 31.85], [-5.38, 6.69, 31.85], [-2.89, 1.72, 42.96], [-0.41, 0.89, 42.47], [-2.89, 1.72, 40.42], [-0.41, 0.89, 39.94], [-1.24, 2.55, 38.25], [-2.06, 0.06, 38.25], [-2.89, 1.72, 36.56], [-0.41, 0.89, 36.08], [-2.89, 1.72, 34.03], [-0.41, 0.89, 33.54], [-1.24, 2.55, 31.85], [-2.06, 0.06, 31.85], [-1.24, 6.69, 42.96], [-7.04, 5.86, 42.47], [-1.24, 6.69, 40.42], [-7.04, 5.86, 39.94], [-7.87, 7.52, 38.25], [-0.41, 5.03, 38.25], [-1.24, 6.69, 36.56], [-7.04, 5.86, 36.08], [-1.24, 6.69, 34.03], [-7.04, 5.86, 33.54], [-7.87, 7.52, 31.85], [-0.41, 5.03, 31.85]], "relaxed_positions_A": [[-6.32, 4.14, 7.44], [-6.19, 2.54, 9.2], [-2.04, 1.6, 9.19], [-8.28, 2.07, 10.6], [-8.27, 6.22, 10.6], [-8.27, 8.29, 12.08], [-0.02, 4.15, 12.07], [-6.22, 4.15, 13.53], [-2.07, 4.15, 13.53], [-2.07, 6.22, 15.0], [-2.07, 2.07, 15.0], [0.0, 2.07, 16.46], [0.0, 6.22, 16.46], [-4.15, 4.15, 17.93], [0.0, 4.15, 17.93], [-6.22, 4.15, 19.39], [-2.07, 4.15, 19.39], [-6.22, 2.07, 20.86], [-2.07, 2.07, 20.86], [0.0, 2.07, 22.32], [0.0, 6.22, 22.32], [-4.15, 4.15, 23.79], [0.0, 4.15, 23.79], [-6.22, 4.15, 25.26], [-2.07, 4.15, 25.26], [-2.0, 6.17, 26.73], [-2.13, 2.12, 26.72], [-0.02, 1.9, 28.13], [-8.23, 6.0, 28.22], [-0.59, 8.11, 29.53], [-7.7, 3.82, 29.67], [-2.08, 4.18, 30.39], [-2.17, 8.28, 7.44], [-2.05, 6.68, 9.2], [-6.19, 5.75, 9.19], [-4.14, 6.21, 10.6], [-4.13, 2.08, 10.6], [-4.13, 4.14, 12.08], [-4.17, 0.0, 12.07], [-2.07, 0.0, 13.53], [-6.22, 0.0, 13.53], [-6.22, 2.07, 15.0], [-6.22, 6.22, 15.0], [-4.15, 6.22, 16.46], [-4.15, 2.07, 16.46], [0.0, 0.0, 17.93], [-4.15, 0.0, 17.93], [-2.07, 0.0, 19.39], [-6.22, 0.0, 19.39], [-2.07, 6.22, 20.86], [-6.22, 6.22, 20.86], [-4.15, 6.22, 22.32], [-4.15, 2.07, 22.32], [0.0, 0.0, 23.79], [-4.15, 0.0, 23.79], [-2.07, 0.0, 25.26], [-6.22, 0.0, 25.26], [-6.2, 2.04, 26.71], [-6.23, 6.25, 26.71], [-4.12, 6.39, 28.12], [-4.19, 2.28, 28.22], [-4.74, 4.46, 29.65], [-3.56, 0.18, 29.54], [-6.22, 0.04, 30.58], [-7.87, 3.37, 42.95], [-5.38, 2.54, 42.46], [-7.87, 3.37, 40.41], [-5.38, 2.54, 39.93], [-6.21, 4.2, 38.24], [-7.04, 1.71, 38.24], [-7.86, 3.36, 36.53], [-5.37, 2.54, 36.04], [-7.87, 3.36, 34.0], [-5.37, 2.55, 33.54], [-6.21, 4.19, 31.83], [-7.06, 1.82, 31.81], [-4.55, 5.03, 42.95], [-2.07, 4.2, 42.46], [-4.55, 5.03, 40.41], [-2.07, 4.2, 39.93], [-2.9, 5.85, 38.24], [-3.73, 3.37, 38.24], [-4.57, 5.03, 36.53], [-2.07, 4.2, 36.16], [-4.55, 5.03, 34.0], [-2.07, 4.2, 33.75], [-2.84, 5.86, 31.85], [-3.69, 3.38, 31.94], [-6.21, 0.05, 42.95], [-3.73, 7.51, 42.46], [-6.21, 0.05, 40.41], [-3.73, 7.51, 39.93], [-4.55, 0.88, 38.24], [-5.38, 6.68, 38.24], [-6.21, 0.05, 36.53], [-3.72, 7.5, 36.02], [-6.21, 0.05, 34.01], [-3.7, 7.47, 33.51], [-4.5, 0.91, 31.93], [-5.36, 6.56, 31.82], [-2.9, 1.71, 42.95], [-0.41, 0.88, 42.46], [-2.9, 1.71, 40.41], [-0.41, 0.88, 39.93], [-1.24, 2.54, 38.24], [-2.07, 0.05, 38.24], [-2.9, 1.69, 36.53], [-0.42, 0.89, 36.02], [-2.9, 1.7, 34.0], [-0.44, 0.92, 33.5], [-1.29, 2.53, 31.85], [-2.07, 0.04, 31.77], [-1.24, 6.68, 42.95], [-7.04, 5.85, 42.46], [-1.24, 6.68, 40.41], [-7.04, 5.85, 39.93], [-7.87, 7.51, 38.24], [-0.41, 5.03, 38.24], [-1.23, 6.7, 36.53], [-7.05, 5.85, 36.04], [-1.24, 6.69, 34.0], [-7.05, 5.83, 33.54], [-7.92, 7.48, 31.94], [-0.45, 5.0, 31.94]], "largest_force_eV_per_A": 0.053}, "notes_on_the_results": {"warnings": ["CdS's bare levels, and so the dipole, are those of its partly filled plane, and may be far from a real surface's. So may the line-up, where the crystals hardly bond."]}, "run_times": ["structure search with the learned potential PET-MAD and D3 (124 atoms): 201 s on 16 vCPUs (AMD EPYC).", "r²SCAN+rVV10 potentials and edges of a bulk crystal in our DFT code (2 atoms): 13 s on 16 vCPUs (Intel Xeon).", "HSE06 band edges of a bulk crystal in our DFT code (2 atoms): 7 s on 16 vCPUs (Intel Xeon).", "r²SCAN+rVV10 relaxation of a slab in our DFT code, 7 runs (60 to 124 atoms): 26 to 1,723 s each on 16 vCPUs (AMD EPYC, Intel Xeon).", "r²SCAN+rVV10 single point of a slab in our DFT code, 3 runs (124 atoms): 268 to 966 s each on 60 vCPUs (AMD EPYC, Intel Xeon).", "r²SCAN+rVV10 single point of a slab in our DFT code, 4 runs (60 to 64 atoms): 77 to 96 s each on 16 vCPUs (AMD EPYC, Intel Xeon)."]}